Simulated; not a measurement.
{"formula": "Sr2(Se2O5)(SeO3)", "space_group": "P-1", "property": "orbital make-up of the electronic states", "method": {"name": "r²SCAN, with Löwdin's projections of the states", "program": "our DFT code", "known_error": "In our tests on 61 crystals, our DFT code and VASP agreed within 0.05 eV on a centre and 1 point on a share nine times in ten, but another choice of orbitals often changes a share by 10 to 60% of itself, and typically moves a centre by 0.1 eV, or by 0.3 for an early metal's d and 0.7 for a metal's p."}, "notes": ["Our DFT code projects the states on free atoms' orbitals, made orthogonal by Löwdin's method, and our own script averages over energy, so counts and shares are approximate.", "A shell's centre is the mean energy of the middle 80% of its filled states, over all its element's atoms, and its marks are the means around their 10% and 90% points. Its count includes its share of the bonds, so a formally empty shell has one too.", "What a shell has below the lowest energy that is counted, as in the 2s bands of N, O and F, is left out, so its count can be short.", "Energies are from the valence-band top, and states are counted down to −12 eV. A shell may have gaps between its marks, so its centre is a mean and needn't be a level. Weight in a distant band can pull a mark far out, and the centre too.", "The shares of the highest filled and the lowest empty state are means over any states that are degenerate with them. Those within 0.3 eV can differ, since a flatter band nearby can outweigh that state.", "The rest of the states lies in shells that aren't named, such as most elements' outer s, or in no orbital, as between the atoms. Most metals' empty p shells aren't projected on, so their neighbours' counts and shares take in part of that weight.", "The empty d shell of Sr is projected on for the shares, and not for the counts.", "The d shell of Sr is wide enough to take in part of the neighbours' states, so its weight in the filled states can be too high.", "These states are calculated without spin–orbit coupling, which would split Se 4p.", "The remaining notes are on the crystal's structure and ground state.", "The gap in r²SCAN is typically 20 to 30% too narrow, by our tests."], "structure": {"cell": {"a": 5.728, "b": 8.623, "c": 9.164, "alpha": 93.7, "beta": 96.01, "gamma": 99.6}, "sites": [["Sr", "2i", 0.198, 0.329, 0.0341], ["Sr", "2i", 0.26, 0.5448, 0.6506], ["Se", "2i", 0.2006, 0.1726, 0.4141], ["Se", "2i", 0.2916, 0.9415, 0.8188], ["Se", "2i", 0.3341, 0.6853, 0.2425], ["O", "2i", 0.0251, 0.9737, 0.694], ["O", "2i", 0.043, 0.3055, 0.4743], ["O", "2i", 0.0595, 0.5757, 0.1817], ["O", "2i", 0.2004, 0.7576, 0.8633], ["O", "2i", 0.2598, 0.0606, 0.9601], ["O", "2i", 0.3463, 0.259, 0.2833], ["O", "2i", 0.41, 0.6264, 0.4103], ["O", "2i", 0.4939, 0.417, 0.8565]], "relaxed_in": "r²SCAN", "starting_structure": "a guess, made by putting other elements into another crystal's structure, and relaxing or resizing it with learned potentials"}, "values": {"filled_shells": {"Se 4p": {"electrons_per_atom": 2.1, "centre_eV": -4.53, "lower_mark_eV": -6.8, "upper_mark_eV": -1.3}, "O 2p": {"electrons_per_atom": 5.0, "centre_eV": -2.33, "lower_mark_eV": -5.7, "upper_mark_eV": -0.6}}, "shares_within_0.3_eV_of_the_valence_band_top_percent": {"O 2p": 74, "Se 4p": 12, "Sr 4d": 2, "the rest": 11}, "shares_within_0.3_eV_of_the_conduction_band_bottom_percent": {"Se 4p": 58, "O 2p": 24, "Sr 4d": 3, "the rest": 15}, "shares_of_the_highest_filled_state_percent": {"O 2p": 74, "Se 4p": 12, "Sr 4d": 2, "the rest": 12}, "shares_of_the_lowest_empty_state_percent": {"Se 4p": 58, "O 2p": 21, "Sr 4d": 4, "the rest": 16}}, "ground_state": {"method": "r²SCAN", "program": "our DFT code", "energy_above_hull_meV_per_atom": 3, "magnetic_order": "none"}, "run_times": {"this_property": ["Our DFT code, r²SCAN single point with density of states, 2 runs (26 atoms, 45 k-points, 420-point k-mesh for the density of states): 85 to 97 s each on 16 vCPUs (AMD EPYC).", "Of these, the runs added for the analysis of the shells (methods run: r²SCAN) used 23 vCPU-minutes.", "Of these, the runs added for the analysis of the band edges (methods run: r²SCAN) used 26 vCPU-minutes.", "A calculation may also rest on runs that weren't added for it."]}}